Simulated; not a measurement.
{"series": "The 180° wall on (010), with the tetragonal pattern kept and the polar layers in register, moving so that each oxygen stays within its own tetrahedron of cations, in Hf₀.₅Zr₀.₅O₂ (ordered, in planes that alternate along c), a bulk crystal strained across its polar axis, by +1% in both directions, with c relaxed, as in a film, with a defect at (0, 0, 0) of the non-polar parent's cell, in a supercell of 216 sites", "what_changes": "the defect", "about": "These values are gathered from the members' own records, and the series may have further members that aren't given here. A pair of members is compared in the methods that have both. The methods disagree on it if two put it in opposite orders, each by more than any stated margin, and it's otherwise too close to tell if one is within that margin. Signs are counted likewise. A percentage is null where the mean size is within the margin. Agreement between methods doesn't show that they're right.", "quantities": [{"quantity": "the defect's binding energy to the wall, in eV", "methods_and_checks": ["Plane-wave PAW DFT at 0 K in the DFT code. The structures are r²SCAN+rVV10's, and the other methods are single points on those, scaled to their own lattices. No measured binding energy was found. In cells of 1.5 to 2.25 times the area, those of 54 cases in wurtzites changed on average by 7% of their mean size (one more took another form), three in PbTiO₃ by 27% and nine in HfO₂ by 23%."], "members": [{"member": "Al in place of Hf, with a charge of −1", "note": "From 2 of its places all or part of the flat wall leant or moved, as it relaxed or in the search for lower forms. At its lowest place the wall is partway through a step. Holding it there costs more for a larger area, so the binding depends on the defects' spacing.", "r²SCAN+rVV10": 0.356, "r²SCAN": 0.39, "PBEsol": 0.354, "LDA": 0.388, "HSE06": 0.402}, {"member": "La in place of Hf, with a charge of −1", "r²SCAN+rVV10": 0.165, "r²SCAN": 0.143, "PBEsol": 0.155, "LDA": 0.193, "HSE06": 0.14}, {"member": "Si in place of Hf, neutral", "note": "Deep in A the defect shifted 1 of the rows beside it by over a third of a reversal. Deep in B the defect shifted 1 of the rows beside it by over a third of a reversal. The defect's own distortion blurs where the wall lies, so the wall's places are only numbered, as the bands join them. A wall can slide as it relaxes, and several starts can end as one, so the numbered places needn't be those where it was put, nor evenly spaced.", "r²SCAN+rVV10": 0.84, "r²SCAN": 0.737, "PBEsol": 0.79, "LDA": 0.927, "HSE06": 0.695}, {"member": "Y in place of Hf, with a charge of −1", "r²SCAN+rVV10": 0.005, "r²SCAN": 0.002, "PBEsol": 0.008, "LDA": 0.1, "HSE06": 0.004}, {"member": "Zr in place of Hf, neutral", "r²SCAN+rVV10": 0.02, "r²SCAN": 0.018, "PBEsol": 0.016, "LDA": 0.018, "HSE06": 0.016}], "agreement": {"margin": 0.02, "all methods": {"on_each_member's_sign": {"agree": 3, "disagree": 0, "too_close_to_tell": 2}, "on_each_pair's_order": {"agree": 9, "disagree": 0, "too_close_to_tell": 1}}, "r²SCAN against r²SCAN+rVV10": {"on_each_member's_sign": {"agree": 3, "disagree": 0, "too_close_to_tell": 2}, "on_each_pair's_order": {"agree": 9, "disagree": 0, "too_close_to_tell": 1}, "mean_difference": -0.0192, "mean_absolute_difference_as_percent_of_the_mean_size": 11.8, "mean_absolute_difference_in_changes_between_members_as_percent_of_their_mean_size": 14.7}, "PBEsol against r²SCAN+rVV10": {"on_each_member's_sign": {"agree": 3, "disagree": 0, "too_close_to_tell": 2}, "on_each_pair's_order": {"agree": 9, "disagree": 0, "too_close_to_tell": 1}, "mean_difference": -0.0126, "mean_absolute_difference_as_percent_of_the_mean_size": 5.0, "mean_absolute_difference_in_changes_between_members_as_percent_of_their_mean_size": 5.7}, "LDA against r²SCAN+rVV10": {"on_each_member's_sign": {"agree": 3, "disagree": 0, "too_close_to_tell": 2}, "on_each_pair's_order": {"agree": 9, "disagree": 0, "too_close_to_tell": 1}, "mean_difference": 0.048, "mean_absolute_difference_as_percent_of_the_mean_size": 17.6, "mean_absolute_difference_in_changes_between_members_as_percent_of_their_mean_size": 12.6}, "HSE06 against r²SCAN+rVV10": {"on_each_member's_sign": {"agree": 3, "disagree": 0, "too_close_to_tell": 2}, "on_each_pair's_order": {"agree": 9, "disagree": 0, "too_close_to_tell": 1}, "mean_difference": -0.0258, "mean_absolute_difference_as_percent_of_the_mean_size": 15.9, "mean_absolute_difference_in_changes_between_members_as_percent_of_their_mean_size": 20.2}}}, {"quantity": "the highest climb to pass the defect, in the harder direction, less the clean wall's barrier, in eV", "methods_and_checks": ["Plane-wave PAW DFT at 0 K in the DFT code. The structures are r²SCAN+rVV10's, and the other methods are single points on those, scaled to their own lattices. These barriers are for a periodic cell, and none has been checked against a measurement. In AlN eight defects' effects on one changed by 100% of their mean size, on average, in a cell of twice the area."], "members": [{"member": "Al in place of Hf, with a charge of −1", "note": "From 2 of its places all or part of the flat wall leant or moved, as it relaxed or in the search for lower forms. At its lowest place the wall is partway through a step. Holding it there costs more for a larger area, so the binding depends on the defects' spacing. The LDA's value may leave out a well halfway through the step.", "r²SCAN+rVV10": 0.356, "r²SCAN": 0.392, "PBEsol": 0.354, "LDA": 0.389, "HSE06": 0.403}, {"member": "La in place of Hf, with a charge of −1", "note": "The LDA's value may leave out a well halfway through the step.", "r²SCAN+rVV10": 0.244, "r²SCAN": 0.169, "PBEsol": 0.236, "LDA": 0.348, "HSE06": 0.153}, {"member": "Si in place of Hf, neutral", "note": "Deep in A the defect shifted 1 of the rows beside it by over a third of a reversal. Deep in B the defect shifted 1 of the rows beside it by over a third of a reversal. The defect's own distortion blurs where the wall lies, so the wall's places are only numbered, as the bands join them. A wall can slide as it relaxes, and several starts can end as one, so the numbered places needn't be those where it was put, nor evenly spaced. The LDA's value may leave out a well halfway through the step.", "r²SCAN+rVV10": 0.84, "r²SCAN": 0.738, "PBEsol": 0.791, "LDA": 0.927, "HSE06": 0.695}, {"member": "Y in place of Hf, with a charge of −1", "note": "The LDA's value may leave out a well halfway through the step.", "r²SCAN+rVV10": 0.121, "r²SCAN": 0.085, "PBEsol": 0.121, "LDA": 0.261, "HSE06": 0.074}, {"member": "Zr in place of Hf, neutral", "note": "The LDA's value may leave out a well halfway through the step.", "r²SCAN+rVV10": 0.023, "r²SCAN": 0.02, "PBEsol": 0.018, "LDA": 0.024, "HSE06": 0.017}], "agreement": {"margin": 0.02, "all methods": {"on_each_member's_sign": {"agree": 4, "disagree": 0, "too_close_to_tell": 1}, "on_each_pair's_order": {"agree": 10, "disagree": 0}}, "r²SCAN against r²SCAN+rVV10": {"on_each_member's_sign": {"agree": 4, "disagree": 0, "too_close_to_tell": 1}, "on_each_pair's_order": {"agree": 10, "disagree": 0}, "mean_difference": -0.036, "mean_absolute_difference_as_percent_of_the_mean_size": 15.9, "mean_absolute_difference_in_changes_between_members_as_percent_of_their_mean_size": 18.6}, "PBEsol against r²SCAN+rVV10": {"on_each_member's_sign": {"agree": 4, "disagree": 0, "too_close_to_tell": 1}, "on_each_pair's_order": {"agree": 10, "disagree": 0}, "mean_difference": -0.0128, "mean_absolute_difference_as_percent_of_the_mean_size": 4.0, "mean_absolute_difference_in_changes_between_members_as_percent_of_their_mean_size": 5.6}, "LDA against r²SCAN+rVV10": {"on_each_member's_sign": {"agree": 5, "disagree": 0}, "on_each_pair's_order": {"agree": 10, "disagree": 0}, "mean_difference": 0.073, "mean_absolute_difference_as_percent_of_the_mean_size": 23.0, "mean_absolute_difference_in_changes_between_members_as_percent_of_their_mean_size": 18.7}, "HSE06 against r²SCAN+rVV10": {"on_each_member's_sign": {"agree": 4, "disagree": 0, "too_close_to_tell": 1}, "on_each_pair's_order": {"agree": 10, "disagree": 0}, "mean_difference": -0.0484, "mean_absolute_difference_as_percent_of_the_mean_size": 21.2, "mean_absolute_difference_in_changes_between_members_as_percent_of_their_mean_size": 25.1}}}, {"quantity": "the barrier of the step through the defect, as the mean of its two directions, less the clean wall's, in eV", "methods_and_checks": ["Plane-wave PAW DFT at 0 K in the DFT code. The structures are r²SCAN+rVV10's, and the other methods are single points on those, scaled to their own lattices. These barriers are for a periodic cell, and none has been checked against a measurement. In AlN eight defects' effects on one changed by 100% of their mean size, on average, in a cell of twice the area."], "members": [{"member": "La in place of Hf, with a charge of −1", "note": "The LDA's value may leave out a well halfway through the step.", "r²SCAN+rVV10": 0.035, "r²SCAN": 0.003, "PBEsol": 0.006, "LDA": 0.046, "HSE06": -0.029}, {"member": "Zr in place of Hf, neutral", "note": "The LDA's value may leave out a well halfway through the step.", "r²SCAN+rVV10": -0.038, "r²SCAN": -0.044, "PBEsol": -0.032, "LDA": -0.023, "HSE06": -0.042}], "agreement": {"margin": 0.02, "all methods": {"on_each_member's_sign": {"agree": 1, "disagree": 1}, "on_each_pair's_order": {"agree": 0, "disagree": 0, "too_close_to_tell": 1}}, "r²SCAN against r²SCAN+rVV10": {"on_each_member's_sign": {"agree": 1, "disagree": 0, "too_close_to_tell": 1}, "on_each_pair's_order": {"agree": 1, "disagree": 0}, "mean_difference": -0.019, "mean_absolute_difference_as_percent_of_the_mean_size": 52.1, "mean_absolute_difference_in_changes_between_members_as_percent_of_their_mean_size": 35.6}, "PBEsol against r²SCAN+rVV10": {"on_each_member's_sign": {"agree": 1, "disagree": 0, "too_close_to_tell": 1}, "on_each_pair's_order": {"agree": 1, "disagree": 0}, "mean_difference": -0.0115, "mean_absolute_difference_as_percent_of_the_mean_size": 47.9, "mean_absolute_difference_in_changes_between_members_as_percent_of_their_mean_size": 47.9}, "LDA against r²SCAN+rVV10": {"on_each_member's_sign": {"agree": 2, "disagree": 0}, "on_each_pair's_order": {"agree": 1, "disagree": 0}, "mean_difference": 0.013, "mean_absolute_difference_as_percent_of_the_mean_size": 35.6, "mean_absolute_difference_in_changes_between_members_as_percent_of_their_mean_size": 5.5}, "HSE06 against r²SCAN+rVV10": {"on_each_member's_sign": {"agree": 1, "disagree": 1}, "on_each_pair's_order": {"agree": 0, "disagree": 0, "too_close_to_tell": 1}, "mean_difference": -0.034, "mean_absolute_difference_as_percent_of_the_mean_size": 93.2, "mean_absolute_difference_in_changes_between_members_as_percent_of_their_mean_size": 82.2}}}]}